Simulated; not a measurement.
{"formula": "CuMn3Cr8Se16", "space_group": "R3m", "property": "band gap", "method": {"name": "HSE06, without phonons or spin–orbit coupling", "program": "dft", "known_error": "In our tests HSE06 and r²SCAN disagreed on which magnets are half-metals, as on Co₂MnSi and Co₂FeSi, and we have no test of one spin's gap against measurement."}, "notes": ["HSE06 exaggerates a metal's splitting of the spins, and can make a half-metal of one that really has no such gap, or no moments.", "The calculation keeps the crystal's symmetry, so it could miss a gap that needs orbitals or charges to order, or atoms to pair.", "The remaining notes are on the crystal's structure and ground state.", "Without a U, r²SCAN can turn an insulating sulfide or selenide with moments into a metal, as r²SCAN did GaV₄S₈ in our tests, though most such metals had no gap in HSE06 either.", "r²SCAN can give a metal moments that are too large, or that the real one lacks, and can choose the wrong order."], "caution": "The crystal's structure or ground state is in some doubt; see the notes after the results.", "structure": {"cell": {"a": 7.49, "c": 36.616}, "sites": [["Cu", "3a", 0, 0, 0.0001], ["Mn", "3a", 0, 0, 0.1249], ["Mn", "3a", 0, 0, 0.4996], ["Mn", "3a", 0, 0, 0.6246], ["Cr", "3a", 0, 0, 0.3139], ["Cr", "3a", 0, 0, 0.812], ["Cr", "9b", 0.1654, 0.8346, 0.3944], ["Cr", "9b", 0.1654, 0.8346, 0.8967], ["Se", "3a", 0, 0, 0.1931], ["Se", "3a", 0, 0, 0.4316], ["Se", "3a", 0, 0, 0.6921], ["Se", "3a", 0, 0, 0.934], ["Se", "9b", 0.1526, 0.8474, 0.2696], ["Se", "9b", 0.1529, 0.8471, 0.7684], ["Se", "9b", 0.1767, 0.8233, 0.0218], ["Se", "9b", 0.1807, 0.8193, 0.5227]], "relaxed_in": "r²SCAN", "starting_structure": "a guess, made by putting other elements into another crystal's structure, and relaxing or resizing it with learned potentials"}, "values": {"band_gap_eV": 0.0, "gap_of_one_spin_eV": 2.51}, "ground_state": {"method": "r²SCAN", "program": "dft", "energy_above_hull_meV_per_atom": 0, "band_gap_eV": 0.0, "magnetic_order": "ferromagnetic"}, "notes_on_the_results": {"notes": ["It is a half-metal in HSE06: the minority spin has a gap of 2.51 eV, with the Fermi level about 0.3 eV above the gap's lower edge.", "In r²SCAN it is a half-metal too.", "The remaining notes are on the crystal's structure and ground state.", "The Mn ions lie on a symmetry axis and, by a rough count from the net moment, may have their d level partly filled, and no run started from a Jahn–Teller distortion that alternates from ion to ion. So r²SCAN could have missed a gap that needs such a distortion, or an order of the orbitals or charges.", "The ground state's Fermi level lies about 0.3 eV below a gap of about 0.5 eV, with 1 hole between them for every 28 atoms."]}, "run_times": {"this_property": ["HSE06 single point with band energies, 2 runs (28 atoms, 16 k-points, bands at 6 k-points, spin-polarised): 3.2 min each on 32 vCPUs (AMD EPYC).", "PBEsol+U single point, 6 runs (28 atoms, 4 k-points, spin-polarised): 13 to 27 s each on 4 vCPUs (AMD EPYC), summing to 2.2 min.", "PBEsol+U search for the lowest filling of the orbitals (28 atoms, 4 k-points, spin-polarised, light settings): 33 s on 4 vCPUs (AMD EPYC).", "Together these used 3.6 vCPU-hours."]}}